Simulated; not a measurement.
{"formula": "La2LuSbO7", "space_group": "Imma", "property": "effective masses", "method": {"name": "r²SCAN without spin–orbit coupling or phonons, as the bare bands' conductivity masses, averaged over each edge's carriers at 300 K", "program": "The DFT code and BoltzTraP2 26.3.1", "known_error": "In our tests against HSE06 with spin–orbit coupling, r²SCAN's mean masses were 8% off for the electrons of 12 semiconductors and 13% off for the holes of nine, which were mostly too light."}, "notes": ["A carrier's mass is the harmonic mean over directions.", "The distance to the next band is the least at one k-point, among the states within 0.1 eV of the edge.", "r²SCAN puts lutetium's filled 4f level too high, so it may form the valence top here or mix into it, where a real crystal's doesn't.", "Coordinates of k are in the reciprocal axes of the conventional cell.", "The remaining notes are on the crystal's structure and ground state.", "The gap in r²SCAN is typically 20 to 30% too narrow, by our tests.", "With spin–orbit coupling a gap in r²SCAN is usually too narrow, so it needn't be nearer the real one than the gap without."], "values": {"electron_mass_mₑ": 0.53, "electron_masses_by_direction_mₑ": {"along c": 0.48, "along b": 0.52, "along a": 0.58}, "electron_density_of_states_mass_mₑ": 0.51, "effective_density_of_conduction_states_at_300_K_per_cm3": 9.2e+18, "conduction_bottom_at": "Γ", "distance_to_the_next_conduction_band_eV": 1.37, "hole_mass_mₑ": 1.5, "hole_masses_by_direction_mₑ": {"along a": 0.63, "along b": 3.1, "along c": 6.9}, "hole_density_of_states_mass_mₑ": 2.0, "effective_density_of_valence_states_at_300_K_per_cm3": 7.3e+19, "valence_top_at": "zone-boundary point k = (0, 0, 1)", "distance_to_the_next_valence_band_eV": 0.32}, "structure": {"cell": {"a": 7.62, "b": 7.686, "c": 10.808}, "sites": [["La", "4a", 0, 0, 0], ["La", "4c", 0.25, 0.25, 0.25], ["Lu", "4d", 0.25, 0.25, 0.75], ["Sb", "4b", 0, 0, 0.5], ["O", "4e", 0, 0.25, 0.1291], ["O", "4e", 0, 0.25, 0.4392], ["O", "4e", 0, 0.25, 0.8522], ["O", "16j", 0.1904, 0.0295, 0.6234]], "relaxed_in": "r²SCAN", "starting_structure": "a guess, made by putting other elements into another crystal's structure, and relaxing or resizing it with learned potentials"}, "ground_state": {"method": "r²SCAN", "program": "dft", "energy_above_hull_meV_per_atom": 0, "magnetic_order": "none"}, "run_times": {"this_property": ["r²SCAN single point with band energies, 5 runs (22 atoms, 3×3×3 k-mesh): from 12 s (bands at 38 k-points) to 37 s (bands at 320 k-points) on 16 vCPUs, summing to 2.5 min.", "BoltzTraP2, band interpolation and Boltzmann transport (22 atoms, 4 bands, 433 irreducible k-points): 4 s on 4 vCPUs (AMD EPYC).", "Together these used 41 vCPU-minutes."]}}